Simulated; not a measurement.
{"formula": "HfMn4Ge6", "space_group": "Fmm2", "property": "magnetic ground state among collinear orders", "method": {"name": "r²SCAN", "program": "dft", "known_error": "On metals of V to Ni other than oxides and halides in our tests, it told rightly whether a magnet has a net moment or is an antiferromagnet in 82 of 96, made strong magnets' net moments 14% too large on average, and gave moments to 13 of 22 that have no magnetic order. Its competing phases and elements may have used any of our builds. Put on one zero, their energies agreed within 0.13 meV per atom in nine of ten, but about one magnetic run in fifty ended in another state."}, "notes": ["The moments are spins alone, and a site's is that within a sphere whose radius is about 0.4 of its atom's shortest bond.", "A label such as Mn2 counts that element's sites, in the structure's order.", "The values with spin–orbit coupling rest on a further run, with no atom moved and the spins started along c. All the others leave it out.", "Plain r²SCAN's moments in the antiferromagnetic metals that we tested were about right where the measured ones are large, but 1 to 2 μB too high where those are about 2 μB or less. Plain r²SCAN also gives moments, small or large, to many metals that have no magnetic order."], "caution": "Some of these results are doubtful; see the notes after them.", "structure": {"cell": {"a": 8.861, "b": 8.932, "c": 8.819}, "sites": [["Hf", "4a", 0, 0, 0], ["Mn", "8c", 0, 0.1716, 0.451], ["Mn", "8d", 0.1702, 0, 0.5962], ["Ge", "8b", 0.25, 0.25, 0.0144], ["Ge", "8c", 0, 0.1846, 0.7281], ["Ge", "8d", 0.1688, 0, 0.3051]], "relaxed_in": "r²SCAN", "starting_structure": "a guess, made by putting other elements into a known structure and scaling its cell"}, "values": {"magnetic_order": "antiferromagnetic", "kind_of_order_is_decided_in_this_method": true, "net_moment_μB_per_formula_unit": 0.0, "site_moments_μB": {"Mn2": [2.21, -2.21], "Mn1": [2.08, -2.08], "Ge3": [0.08, -0.08]}, "with_spin_orbit": {"sizes_of_spin_moments_μB": {"Mn": {"from": 2.08, "to": 2.22}}}, "without_it_on_the_same_k_points": {"sizes_of_spin_moments_μB": {"Mn": {"from": 2.08, "to": 2.22}}}, "list_of_orders": [{"order": "the ground state's order (spins opposed in none of the Mn–Mn pairs at 2.48 Å, none at 3.06 Å, all at 4.28 Å and half at 4.56 Å)", "energy_meV_per_magnetic_atom": -46}, {"order": "spins opposed in none of the Mn–Mn pairs at 2.48 Å, none at 3.06 Å, none at 4.28 Å and all at 4.56 Å", "energy_meV_per_magnetic_atom": -15.2}, {"order": "parallel spins", "energy_meV_per_magnetic_atom": 0}, {"order": "spins opposed in half of the Mn–Mn pairs at 2.48 Å, half at 3.06 Å, half at 4.28 Å and half at 4.56 Å", "energy_meV_per_magnetic_atom": 18.5}, {"order": "spins opposed in all of the Mn–Mn pairs at 2.48 Å, none at 3.06 Å, all at 4.28 Å and all at 4.56 Å", "energy_meV_per_magnetic_atom": 98}]}, "ground_state": {"method": "r²SCAN", "program": "dft", "energy_above_hull_meV_per_atom": 260}, "notes_on_the_results": {"notes": ["By their coarse meshes of k-points, the list's energies can be several meV off.", "The crystal's relaxation began in space group I-42m with 11 atoms in the primitive cell, and didn't keep that symmetry.", "Spins are parallel out to 3.07 Å, and opposed in all of the Mn1–Mn2 pairs at 4.33 Å and in half at 4.55 Å. The spins form (101) layers 1.1 to 2.0 Å apart, two up and two down. In the usual tetragonal axes of the undistorted crystal, they are (112) layers.", "This is the lowest state found from 16 collinear starts. The list's distances and energies, per Mn, are from rougher runs with fewer k-points, on the structure relaxed from parallel spins. With the two compared states relaxed and with the full k-points, this state lies 58 meV per Mn below parallel spins. The list leaves out further states, from +22 up."]}}